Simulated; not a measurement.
{"film": "amorphous In₂O₃", "defect": "an oxygen vacancy", "series": "Oxygen vacancies in amorphous In₂O₃, from site to site", "method": "Plane-wave PAW DFT in our DFT code, at the one k-point (¼, ¼, ¼) and at the film's own fixed lattice. r²SCAN found the structures, with the middle of a smooth cutoff at 330 eV in the searches and then at 540 eV. HSE06, DD-PBE0 and HISS are single points at those structures, at 510 eV. DD-PBE0 has 1/ε∞ = 0.243 of exact exchange, by the film's calculated ε∞, and HISS is a double range-separated hybrid. An even number of electrons was relaxed without spin, and then tested for a lower magnetic state in r²SCAN, but in the hybrids only at saddles with a narrow gap. \"HSE06, relaxed\" is no single point, but has each structure converged again in HSE06. At each charge DFT relaxed starting structures about the site, and for a full shell that stayed there a learned potential proposed more. The lowest form at the site was taken, which needn't be the lowest in the cell. Where hops were searched, it then settled, step by step, into any lower minimum that it reaches with its electrons kept, either over less than 0.2 eV or, if that minimum is no hop away, by a way no higher than its lowest hop. Values are for the settled form unless they say otherwise. A vacancy lies at that O site of the perfect film which is left over when all O are matched to those by the least movement, so it can move while trapped electrons stay on some of the same metals. An ionised one often settles at another site, and its main level then includes that move. Annealing, which wasn't done, would let an ionised one find lower sites and the glass close up further about it, and so raise its levels. A hop moves an O or H by over 1.5 Å to another site, or changes what an H is bonded to. It keeps any trapped electrons at every minimum and saddle on its way, and in r²SCAN has a barrier back of at least 0.15 eV. Its barrier is r²SCAN's highest saddle over the start, with no zero-point energy or correction for images. Where it has several, those within 0.1 eV of that one were tested too, and some lower ones, as where its prefactor is large. Its rate adds the waiting time over any of them that lengthens the wait by a quarter or more in some method. An untested one may still be the slowest. A rate is along that one way, and counts no time in any minimum but the start. A hop's end may fall further. A single hop may be undone, so these aren't the activation energies of diffusion. Climbing-image nudged elastic bands (NEBs) ran towards the likeliest neighbouring minima. A saddle was sought at each hump, and any that converged was relaxed down both sides, until saddles, or NEBs with no hump, joined the two ends, or a few rounds had run. The lowest hops found are given, with each sort of end in turn. Rates are from harmonic transition-state theory with quantum modes and no thermal expansion, times Skodje and Truhlar's tunnelling factor for a parabolic barrier. A prefactor is one saddle's rate divided by exp(−barrier/kT), so it includes the zero-point energy, which the barrier leaves out. Every method's rate has r²SCAN's prefactor, in which any other mode within 15 cm⁻¹ of zero counts as 15. The modes are the whole cell's, at the lower cutoff. Structures and charges are r²SCAN's. In, Ga and Zn count as bonded to O within 2.65, 2.35 and 2.5 Å, and to H within 2.45, 2.2 and 2.25. A bond to O is broken or made if it passes that by 0.15 Å on both sides. Coordinates are in Å from the O, the vacant site, the H or the middle of two H.", "film's_making": "The film is modelled by 7 cubic, periodic and stoichiometric cells of 180 atoms, with no surface and no hydrogen of their own. A learned potential cooled each from a melt, at 30 K/ps from 1,900 to 700 K, at no pressure. Most compositions were cooled more slowly, but those like this one then tend to crystallise. 5 more of this film's cells were dropped for beginning to crystallise. r²SCAN relaxed the cells to zero pressure, though a cube keeps a shear stress of about 1 GPa, and aged them: it put a vacancy (neutral, and +2) or a proton at each O, or a hydride beside each metal atom, relaxed, undid that and relaxed again, and kept any form that was over 0.04 eV lower with no O–O or metal–metal bond. A wider search can still find lower ones. A sputtered or ALD film isn't made so, and its structure may differ.", "known_errors": "At 34 sites r²SCAN's search was repeated with twice the effort and another seed. Of their 50 lowest barriers, 37 stayed within 0.05 eV. The rest moved by a median of 24%, and three several-fold, mostly as the defect began in another form. At the full cutoff and with opposite finite differences, 12 hops' r²SCAN prefactors moved by 0.08 of a decade (root mean square; 20%), but the harmonic approximation itself wasn't tested. Converged again in cells eight times as large, in r²SCAN at the lower cutoff, 61 barriers moved by 0.10 eV (root mean square; 12% of their mean), and most where the defect rearranges the film widely. Nine more had saddles whose filled level lay over r²SCAN's conduction edge or within 0.3 eV of it, and at least four of those ionised. Even with their electrons kept at the defect, the nine fell by 25% on average (17% in HSE06 at those structures), and two by over 75%. At the same structures, 31 r²SCAN barriers differed in VASP by 0.05 eV (root mean square; 6%). Against the RPA at the same structures, 36 barriers of defects with H were on average 12% lower in r²SCAN, and 7 to 8% in HSE06 and DD-PBE0, while HISS's scattered by 12%. For 24 of bare vacancies, the root mean square difference was 5% in HSE06 and DD-PBE0, 10% in r²SCAN and 14% in HISS. ", "lab_check": "We found no measured barrier or rate that is known to be this defect's, so these values are unchecked. Models of films' anneals and transistors' drift that were built on like calculations have missed their tests against measurements.", "cell": {"atoms": "In72 O108", "side_Å": 13.59, "film's_density_g/cm³": 6.77}, "site": "cell 7, site 129 (In4), an O that was chosen at random, apart from its cell's others", "charges": [{"charge": "+2", "start": {"vacant_O_site_in_the_perfect_film,_which_isn't_the_chosen_one": {"its_metals_(and_how_many_O_each_has)": "In at 2.17 Å (6 O), In at 2.17 Å (5 O), In at 2.19 Å (6 O), In at 2.19 Å (6 O)", "Bader_charge_e": -1.3, "electron's_potential_energy_over_the_mean_at_O_eV": 0.16}}, "search": "18 relaxations at neighbouring places, 40 NEBs and 44 saddles", "hops": [{"hop": "the vacancy moves", "saddles_on_the_way": 2, "film's_change": {"furthest_move": "O by 2.00 Å", "move_over_0.5_Å": "4 O and 2 In", "bonds_broken": "6 In–O", "bonds_made": "4 In–O"}, "saddle": {"its_unstable_mode_moves_most": "O", "moving_O's_metals": "In at 2.14 Å (6 O), In at 2.14 Å (6 O), In at 2.47 Å (6 O)", "atoms_within_3.5_Å_of_the_moving_O_xyz": "O 0.00 0.00 0.00; In -1.27 1.54 0.75; In 0.71 -1.99 0.37; In -1.62 -0.72 -1.72; O 2.34 -1.16 -0.89; In 2.63 0.83 0.65; In 0.56 1.77 -2.15; O -0.19 2.78 -0.58; O -0.29 -2.39 -1.55; O -2.69 0.75 -0.75; O -1.31 0.36 2.64; O -0.08 -0.02 -3.06; O -0.13 -2.19 2.30; O 2.28 -0.59 2.22; In 0.58 -0.21 3.38; O 2.56 1.76 -1.47", "imaginary_wavenumber_cm⁻¹": 116}, "end": {"metals_about_the_emptied_site": "In4"}, "end_over_the_start_eV": {"r²SCAN": 0.33, "HSE06": 0.45, "DD-PBE0": 0.44, "HISS": 0.62, "HSE06, relaxed": 0.41}, "barrier_eV": {"r²SCAN": 0.76, "HSE06": 0.95, "DD-PBE0": 0.94, "HISS": 1.19, "HSE06, relaxed": 0.96}, "barrier's_range_across_methods": {"eV": 0.43, "percent_of_their_mean": 45}, "zero-point_change_eV": -0.06, "rates": {"100 °C": {"prefactor_THz": 250.0, "log10_of_the_rate_per_second": {"r²SCAN": 4.2, "HSE06": 1.5, "DD-PBE0": 1.7, "HISS": -1.6, "HSE06, relaxed": 1.5}, "range_in_decades": 5.8}, "250 °C": {"prefactor_THz": 200.0, "log10_of_the_rate_per_second": {"r²SCAN": 7.0, "HSE06": 5.1, "DD-PBE0": 5.2, "HISS": 2.9, "HSE06, relaxed": 5.1}, "range_in_decades": 4.2}, "400 °C": {"prefactor_THz": 180.0, "log10_of_the_rate_per_second": {"r²SCAN": 8.6, "HSE06": 7.1, "DD-PBE0": 7.2, "HISS": 5.4, "HSE06, relaxed": 7.1}, "range_in_decades": 3.2}}}, {"hop": "the vacancy moves", "saddles_on_the_way": 1, "at_the_highest": "a rearrangement on the way", "film's_change": {"furthest_move": "O by 2.26 Å", "move_over_0.5_Å": "5 O and 4 In", "bonds_broken": "4 In–O", "bonds_made": "4 In–O"}, "saddle": {"its_unstable_mode_moves_most": "O", "moving_O's_metals": "In at 2.02 Å (4 O), In at 2.18 Å (6 O)", "atoms_within_3.5_Å_of_the_moving_O_xyz": "O 0.00 0.00 0.00; In 1.89 -0.72 0.12; In -2.14 -0.20 -0.37; O -1.88 1.83 0.64; In -0.64 -1.76 1.97; In -0.82 2.43 -1.01; O 1.31 -2.25 1.39; O -1.82 0.94 -2.19; O -0.47 0.01 3.07; O -2.65 -1.24 1.42; O 1.30 0.44 -3.16; O -2.36 -2.18 -1.24", "imaginary_wavenumber_cm⁻¹": 124}, "end": {"metals_about_the_emptied_site": "In3"}, "end_over_the_start_eV": {"r²SCAN": 1.09, "HSE06": 1.02, "DD-PBE0": 1.03, "HISS": 1.02, "HSE06, relaxed": 1.02}, "barrier_eV": {"r²SCAN": 1.3, "HSE06": 1.24, "DD-PBE0": 1.25, "HISS": 1.27, "HSE06, relaxed": 1.24}, "barrier's_range_across_methods": {"eV": 0.06, "percent_of_their_mean": 5}, "zero-point_change_eV": 0.01, "rates": {"100 °C": {"prefactor_THz": 3.3, "log10_of_the_rate_per_second": {"r²SCAN": -5.0, "HSE06": -4.2, "DD-PBE0": -4.3, "HISS": -4.6, "HSE06, relaxed": -4.2}, "range_in_decades": 0.8}, "250 °C": {"prefactor_THz": 3.7, "log10_of_the_rate_per_second": {"r²SCAN": 0.1, "HSE06": 0.6, "DD-PBE0": 0.6, "HISS": 0.4, "HSE06, relaxed": 0.6}, "range_in_decades": 0.6}, "400 °C": {"prefactor_THz": 3.9, "log10_of_the_rate_per_second": {"r²SCAN": 2.9, "HSE06": 3.3, "DD-PBE0": 3.3, "HISS": 3.1, "HSE06, relaxed": 3.3}, "range_in_decades": 0.4}}}, {"hop": "the vacancy moves", "saddles_on_the_way": 4, "film's_change": {"furthest_move": "O by 2.76 Å", "move_over_0.5_Å": "6 O and 5 In", "bonds_broken": "6 In–O", "bonds_made": "8 In–O"}, "saddle": {"its_unstable_mode_moves_most": "O", "moving_O's_metals": "In at 2.06 Å (5 O), In at 2.06 Å (4 O), In at 2.29 Å (6 O)", "atoms_within_3.5_Å_of_the_moving_O_xyz": "O 0.00 0.00 0.00; In -1.81 0.62 0.76; In 1.94 0.30 0.63; In -0.13 -2.29 0.03; O -2.17 -1.40 -0.04; O 1.46 -1.97 -1.35; O 1.86 1.18 -1.88; O 1.58 -1.35 2.02; In 0.33 0.56 -3.04; O 1.73 2.21 1.37; O -1.21 2.50 1.69; In -0.16 -1.06 3.15; O -2.10 -0.50 2.57", "imaginary_wavenumber_cm⁻¹": 53}, "end": {"metals_about_the_emptied_site": "In3"}, "end_over_the_start_eV": {"r²SCAN": 1.05, "HSE06": 1.18, "DD-PBE0": 1.18, "HISS": 1.24, "HSE06, relaxed": 1.13}, "barrier_eV": {"r²SCAN": 1.37, "HSE06": 1.4, "DD-PBE0": 1.4, "HISS": 1.4, "HSE06, relaxed": 1.42}, "barrier's_range_across_methods": {"eV": 0.05, "percent_of_their_mean": 3}, "zero-point_change_eV": 0.02, "rates": {"100 °C": {"prefactor_THz": 1.7, "log10_of_the_rate_per_second": {"r²SCAN": -6.3, "HSE06": -6.7, "DD-PBE0": -6.6, "HISS": -6.6, "HSE06, relaxed": -7.0}, "range_in_decades": 0.6}, "250 °C": {"prefactor_THz": 1.9, "log10_of_the_rate_per_second": {"r²SCAN": -1.0, "HSE06": -1.2, "DD-PBE0": -1.2, "HISS": -1.2, "HSE06, relaxed": -1.4}, "range_in_decades": 0.4}, "400 °C": {"prefactor_THz": 2.0, "log10_of_the_rate_per_second": {"r²SCAN": 2.0, "HSE06": 1.8, "DD-PBE0": 1.8, "HISS": 1.8, "HSE06, relaxed": 1.7}, "range_in_decades": 0.3}}}]}, {"charge": "0", "start": {"vacant_O_site_in_the_perfect_film": {"its_metals_(and_how_many_O_each_has)": "In at 2.09 Å (6 O), In at 2.14 Å (6 O), In at 2.21 Å (5 O), In at 2.27 Å (6 O)", "Bader_charge_e": -1.3, "electron's_potential_energy_over_the_mean_at_O_eV": 0.04}, "trapped_electrons": {"of_the_highest_filled_level": "In with 4 O has 23% (and gains 0.73 e), In with 5 O has 10% (and gains 0.31 e)", "closest_of_those_metals": "In–In at 3.04 Å, against 3.32 in the perfect film"}}, "search": "11 relaxations at neighbouring places, 7 NEBs and 7 saddles", "ionising": "It can give electrons to the conduction band. In r²SCAN the lowest such way found has its top 0.04 eV over the start. That is only an upper bound, and has no rate, since the band lies well over its true edge at this k-point.", "hops": "None with a converged saddle and its electrons trapped all the way was found within about 3.5 eV, which doesn't show that there is none."}], "note_on_the_runs": "A run of rough relaxations has up to four, with the time of all and the steps of the longest.", "run_times": ["rough r²SCAN relaxations of a search, in our DFT code, 6 runs (179 atoms): 201 to 488 s each on 8 vCPUs (AMD EPYC, Intel Xeon).", "rough r²SCAN bands, with their saddles and descents, in our DFT code, 40 runs (179 atoms): 108 to 1,492 s each on 8 vCPUs (AMD EPYC, Intel Xeon).", "r²SCAN saddle search and single point, in our DFT code, 4 runs (179 atoms): 281 to 542 s each on 8 vCPUs (AMD EPYC).", "single points in HSE06, DD-PBE0, HISS, with the search for lower states, in our DFT code, 6 runs (179 atoms): 37 to 53 s each on one H200.", "HSE06 saddle search and single point, in our DFT code, 3 runs (179 atoms): 29 to 32 s each on one H200.", "r²SCAN relaxation and single point, in our DFT code, 3 runs (179 atoms): 280 to 367 s each on 8 vCPUs (AMD EPYC).", "HSE06 relaxation and single point, in our DFT code (179 atoms): 22 s on one H100.", "the whole cell's rough r²SCAN force constants, by finite differences, in our DFT code, 4 runs (179 atoms): 200 to 215 s each on one H200.", "HSE06 relaxation and single point, in our DFT code, 2 runs (179 atoms): 22 to 25 s each on one H200.", "rough r²SCAN relaxations of a search, in our DFT code, 3 runs (179 atoms): 501 to 804 s each on 4 vCPUs (AMD EPYC, Intel Xeon).", "rough r²SCAN bands, with their saddles and descents, in our DFT code, 7 runs (179 atoms): 25 to 66 s each on one H100."]}